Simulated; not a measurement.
{"formula": "Ca2Au3InGe4", "space_group": "P-4m2", "property": "Bader charges", "method": {"name": "r²SCAN, with Bader's analysis of the density", "program": "our DFT code", "known_error": "In our tests on over 100 crystals, our DFT code's and VASP's mean charges of an element differed by 0.01 e in the median, and by about 0.3 e at most, in perchlorates, where our DFT code's match a calculation with all the electrons."}, "notes": ["Sites are numbered by element in the order of the structure's list, and are given only where an element's atoms differ by 0.05 e or more.", "A Bader charge is not an oxidation state: in a salt it's usually smaller, and in an alloy it also counts how the atoms share the space.", "Our own script averages the atoms' charges, and gives any maximum of the density on a bond between two like atoms of a non-metal or metalloid to those atoms.", "Electrons between the atoms, as in an electride, count as an atom's unless the density has a maximum there.", "The values leave out spin–orbit coupling."], "values": {"mean_charges_e": {"Ca": 1.46, "Au": -0.97, "In": 0.47, "Ge": -0.12}, "charges_of_unlike_sites_e": {"Au1": -0.82, "Au2": -1.05, "Ge1": 0.14, "Ge2": 0.13, "Ge3": -0.38}, "mean_basin_volumes_Å3": {"Ca": 14.7, "Au": 26.3, "In": 20.2, "Ge": 20.7}}, "structure": {"cell": {"a": 4.295, "c": 11.438}, "sites": [["Ca", "2g", 0, 0.5, 0.2566], ["Au", "1a", 0, 0, 0], ["Au", "2g", 0, 0.5, 0.6367], ["In", "1b", 0.5, 0.5, 0], ["Ge", "1c", 0.5, 0.5, 0.5], ["Ge", "1d", 0, 0, 0.5], ["Ge", "2g", 0, 0.5, 0.853]], "relaxed_in": "r²SCAN", "starting_structure": "a guess, made by putting other elements into a known structure and scaling its cell"}, "ground_state": {"method": "r²SCAN", "program": "our DFT code", "energy_above_hull_meV_per_atom": 96, "magnetic_order": "none"}, "run_times": {"this_property": ["Our DFT code, r²SCAN single point with Bader charges (10 atoms, 384 k-points): 33 s on 4 vCPUs (AMD EPYC)."]}}